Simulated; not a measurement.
{"formula": "CaPtAl4Ge2", "space_group": "R-3m", "property": "Bader charges", "method": {"name": "r²SCAN, with Bader's analysis of the density", "program": "our DFT code", "known_error": "In our tests on over 100 crystals, our DFT code's and VASP's mean charges of an element differed by 0.01 e in the median, and by about 0.3 e at most, in perchlorates, where our DFT code's match a calculation with all the electrons."}, "notes": ["Sites are numbered by element in the order of the structure's list, and are given only where an element's atoms differ by 0.05 e or more.", "A Bader charge is not an oxidation state: in a salt it's usually smaller, and in an alloy it also counts how the atoms share the space.", "Our own script averages the atoms' charges, and gives any maximum of the density on a bond between two like atoms of a non-metal or metalloid to those atoms.", "Electrons between the atoms, as in an electride, count as an atom's unless the density has a maximum there.", "The values leave out spin–orbit coupling."], "structure": {"cell": {"a": 4.144, "c": 32.016}, "sites": [["Ca", "3a", 0, 0, 0], ["Pt", "3b", 0, 0, 0.5], ["Al", "6c", 0, 0, 0.194], ["Al", "6c", 0, 0, 0.42], ["Ge", "6c", 0, 0, 0.2747]], "relaxed_in": "r²SCAN", "starting_structure": "a guess, made by putting other elements into another crystal's structure, and relaxing or resizing it with learned potentials"}, "values": {"mean_charges_e": {"Ca": 1.41, "Pt": -4.13, "Al": 1.88, "Ge": -2.4}, "charges_of_unlike_sites_e": {"Al1": 1.95, "Al2": 1.81}, "mean_basin_volumes_Å3": {"Ca": 14.4, "Pt": 38.6, "Al": 7.9, "Ge": 37.1}}, "ground_state": {"method": "r²SCAN", "program": "our DFT code", "energy_above_hull_meV_per_atom": 0, "magnetic_order": "none"}, "run_times": {"this_property": ["Our DFT code, r²SCAN single point with Bader charges (8 atoms, 675 k-points): 19 s on 4 vCPUs (AMD EPYC)."]}}